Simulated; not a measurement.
{"formula": "HfPtCu", "space_group": "Cmcm", "property": "plasma frequency and Fermi velocity", "method": {"name": "r²SCAN", "program": "The DFT code and BoltzTraP2 26.3.1", "known_error": "In our tests on 28 metals, its plasma frequencies missed the measured ones by 13% in the median and were mostly too high, most of all in the magnets Fe and FeSn, at 1.7 and 2.6 times the measured."}, "notes": ["BoltzTraP2 interpolated the bands from 345 irreducible k-points. The sums over the Fermi surface are at 300 K, without spin–orbit coupling. The plasma frequency is Drude's, unscreened. All electrons are taken to have one mean free path λ, which isn't calculated. Correlations that make electrons heavier are left out."], "caution": "The crystal's structure or ground state is in some doubt; see the notes after the results.", "structure": {"cell": {"a": 4.276, "b": 9.009, "c": 5.117}, "sites": [["Hf", "4c", 0, 0.2883, 0.25], ["Pt", "4c", 0, 0.603, 0.25], ["Cu", "4a", 0, 0, 0]], "relaxed_in": "r²SCAN", "starting_structure": "a guess, made by putting other elements into another crystal's structure, and relaxing or resizing it with learned potentials"}, "values": {"plasma_frequency_eV": 4.7, "rms_fermi_velocity_1e5_m_per_s": 6.26, "resistivity_times_mean_free_path_1e-16_ohm_m2": 15.1, "lowest_plasma_frequency_eV": 3.16, "highest_plasma_frequency_eV": 5.78, "resistivity_times_mean_free_path_along_best_axis_1e-16_ohm_m2": 10.7, "resistivity_times_mean_free_path_along_worst_axis_1e-16_ohm_m2": 30.4}, "ground_state": {"method": "r²SCAN", "program": "dft", "energy_above_hull_meV_per_atom": 0, "magnetic_order": "none"}, "notes_on_the_results": {"notes": ["The plasma frequency is 5.78 eV along a, 4.78 along c and 3.16 along b, with a root mean square of 4.70. On their own k-mesh, these sums have 0.35 states per eV and atom at the Fermi level.", "The resistivity times λ is 10.7 × 10⁻¹⁶ Ω m² along a, 13.8 along c and 30.4 along b, with a harmonic mean of 15.1.", "The remaining notes are on the crystal's structure and ground state.", "Learned potentials relaxed some other structures of this formula and put them higher, and DFT didn't calculate them, so one may still be lower."]}, "run_times": {"this_property": ["r²SCAN single point with band energies (6 atoms, 480 k-points, bands at 144 k-points): 23 s on 4 vCPUs (AMD EPYC).", "r²SCAN single point with band energies, 2 runs (6 atoms, 480 k-points): 12 s (bands at 320 k-points) and 18 s (bands at 345 k-points) on 16 vCPUs (AMD EPYC).", "BoltzTraP2, band interpolation and Boltzmann transport, 2 runs (6 atoms, 5 bands): 7 s (144 irreducible k-points) and 8 s (345 irreducible k-points) on 4 vCPUs (Intel Xeon).", "Together these used 11 vCPU-minutes."]}}